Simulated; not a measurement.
{"property": "how strain changes a point defect's energies", "host": "zircon-type ZrSiO4", "formula": "ZrSiO4", "defect": "a vacancy of Zr", "symbol": "v_Zr", "method": "Plane-wave PAW DFT, in a supercell of 180 sites with one k-point away from Γ, Gaussian smearing of 0.01 eV and no symmetry, at 0 K and without vibrations, dispersion or spin–orbit coupling. Each charge starts from its own lowest site, structure and spin, which a search of many sites, rebonded shapes and random moves had found in r²SCAN and HSE06, without strain and with an older build. HSE06 relaxed the atoms to 0.005 eV/Å without strain, and to 0.01 at each strain of the series. DD-r²SCAN and r²SCAN each moved the atoms again, without strain. Each method has its own lattice and elastic constants, and its cutoff's middle is 510 eV in HSE06, 570 eV in DD-r²SCAN and 570 eV in r²SCAN. DD-r²SCAN is a dielectric-dependent global hybrid on r²SCAN, whose 25.7% of exact exchange is the inverse of r²SCAN's optical permittivity. Each relaxed cell was searched for lower electronic states. A strained one starts from the unstrained structure and magnetic order, so another form may come lower under strain. Dipoles come from the stress less the perfect supercell's, averaged over the defect's own symmetry. Charged formation energies have Kumagai and Oba's correction, with r²SCAN's static permittivity and its slope in the strain. Their dipoles take the band edge's own slope, in place of the program's estimated offset.", "known_error": "Against measurements, and as a share of their mean size, HSE06 missed the volumes of 12 dopants in Si, Ge, GaAs and diamond by 20% on average, the pressure shifts of 16 levels in Si, Ge, GaAs and InP by 19%, and the traceless dipoles of 6 defects in Si and diamond by 26%, with every clear sign right. Most of those levels' shifts are largely the band's own. No other host was checked, and so no oxide or nitride.", "definitions": "Strain and stress are positive in tension. The conventional cell's a lies along x and its b in the plane of x and y, and tensors are listed as xx, yy, zz, yz, xz and xy. The elastic dipole is minus the formation energy's slope in the strain, with the atoms' chemical potentials fixed. The relaxation volume is that energy's slope in the pressure, where 1 Å³ is 6.24 meV/GPa. It's the crystal's change of volume at a fixed number of sites. An atom's listed neighbours are only its nearest, and may leave out bonds that are over about a tenth longer. So these volumes and the series leave out the new site that a vacancy's atom may take elsewhere, which its formation volume and enthalpy would include. A charged defect's values depend on where its electrons go, and have the Fermi level tied to the valence band's top unless they name the conduction band. Where a strain splits either edge, dipoles and slopes take its mean, while the series takes the highest valence state and the lowest conduction one. Under biaxial strain the crystal is a film on the named plane with a free face, and under uniaxial stress a bar along the named direction with free sides, both by linear elasticity. Slopes are for the printed orientation under each equivalent plane or direction. The series takes at each sign the one that lowers the energy most, as if the defect could turn. Each charge is oriented and turned by itself, so the difference of two charges' printed slopes needn't be a level's. The values hold only for the printed form and its copies under the host's symmetry. Any form on an unlike site or along an unlike bond wasn't strained, though it can lie close in energy and have slopes of the other sign.", "notes": ["At the charge -4: The search had doubts of its own about this state, such as a rearranged host or a poor fit to a point charge.", "By the search it can also take the charge 0 and +1, at which it wasn't strained.", "In HSE06 the correction for the charge's images gives +4 Å³ of the relaxation volume of the charge -4, which is less sure for that."], "host_crystal": {"space_group": "I4_1/amd", "a_b_c_Å": {"HSE06": [6.616, 6.616, 5.966], "DD-r²SCAN": [6.585, 6.585, 5.952], "r²SCAN": [6.623, 6.623, 5.988]}, "volume_per_atom_Å3": {"HSE06": 10.88, "DD-r²SCAN": 10.75, "r²SCAN": 10.94}, "bulk_modulus_GPa": {"HSE06": 223, "DD-r²SCAN": 238, "r²SCAN": 223}, "elastic_constants_in_HSE06_GPa": {"C11": 415, "C12": 65, "C13": 156, "C33": 491, "C44": 111, "C66": 50}, "band_gap_eV": {"HSE06": 6.49, "DD-r²SCAN": 7.79, "r²SCAN": 5.24}, "gap_under_pressure_meV_per_GPa": {"HSE06": 27.5, "DD-r²SCAN": 26.8, "r²SCAN": 27.6}, "dipole_to_add_per_unit_charge_for_the_conduction_band_in_HSE06_eV": [6.3, 6.3, 5.6, 0.0, 0.0, 0.0]}, "states": [{"charge": -2, "net_spin_μB": 0, "structure_in_HSE06": {"point_group_within_0.1_Å": "1", "in_words": "A site of Zr, which in the perfect crystal has 8 neighbours at a mean 2.20 Å, is empty, with 1 O at 1.90 Å, 4 O at 2.22 to 2.27 Å and 3 O at 2.44 to 2.63 Å from its middle. The host's other largest moves are O by 0.90 Å, O by 0.64 Å, O by 0.45 Å and O by 0.38 Å.", "nearest_atoms_Å": ["O -0.39 -1.55 1.02", "O -0.03 2.18 0.40", "O -2.23 0.01 -0.32", "O 2.23 -0.01 -0.37", "O -1.04 -0.61 1.92", "O 0.00 -1.34 -2.03", "O 0.00 1.32 -2.13", "O 1.47 0.04 2.19", "O -0.01 -4.07 0.38"]}, "elastic_dipole_eV": {"HSE06": [16.2, 4.4, 16.5, -0.4, 0.6, 2.2], "DD-r²SCAN": [14.5, 2.2, 15.9, -0.9, 0.6, 2.3], "r²SCAN": [13.8, 2.2, 15.0, -0.8, 0.6, 2.2]}, "relaxation_volume_Å3": {"HSE06": 8.3, "DD-r²SCAN": 6.7, "r²SCAN": 6.8}, "relaxation_volume_with_the_Fermi_level_at_the_conduction_band_Å3": {"HSE06": -0.5, "DD-r²SCAN": -1.9, "r²SCAN": -2.0}, "slopes_of_the_formation_energy": {"meV_per_%_of_biaxial_strain": {"(0 0 1)": {"HSE06": -102, "DD-r²SCAN": -66, "r²SCAN": -63}}, "meV_per_%_of_strain_under_uniaxial_stress": {"[1 0 0]": {"HSE06": -110, "DD-r²SCAN": -96, "r²SCAN": -91}, "[0 1 0]": {"HSE06": 13, "DD-r²SCAN": 33, "r²SCAN": 31}}}}, {"charge": -4, "net_spin_μB": 0, "structure_in_HSE06": {"point_group_within_0.1_Å": "-42m", "in_words": "A site of Zr, which in the perfect crystal has 8 neighbours at a mean 2.20 Å, is empty, with 4 O at 2.24 Å and 4 O at 2.54 Å from its middle.", "nearest_atoms_Å": ["O 2.21 -0.01 -0.39", "O -0.01 -2.21 0.38", "O -2.21 0.00 -0.39", "O 0.00 2.21 0.38", "O -0.01 1.34 -2.15", "O 0.00 -1.34 -2.15", "O 1.34 0.00 2.15", "O -1.35 0.00 2.15"]}, "elastic_dipole_eV": {"HSE06": [18.1, 18.1, 27.4, 0.0, 0.0, 0.0], "DD-r²SCAN": [16.9, 16.9, 27.9, 0.0, 0.0, 0.0], "r²SCAN": [16.1, 16.1, 26.6, 0.0, 0.0, 0.0]}, "relaxation_volume_Å3": {"HSE06": 14.3, "DD-r²SCAN": 12.9, "r²SCAN": 13.1}, "relaxation_volume_with_the_Fermi_level_at_the_conduction_band_Å3": {"HSE06": -3.3, "DD-r²SCAN": -4.3, "r²SCAN": -4.5}, "slopes_of_the_formation_energy": {"meV_per_%_of_biaxial_strain": {"(0 0 1)": {"HSE06": -188, "DD-r²SCAN": -161, "r²SCAN": -151}}, "meV_per_%_of_strain_under_uniaxial_stress": {"[1 0 0], [0 1 0]": {"HSE06": -90, "DD-r²SCAN": -77, "r²SCAN": -72}}}}], "levels": [{"transition": "(-2/-4)", "above_the_valence_band_eV": {"HSE06": 2.08, "DD-r²SCAN": 2.67, "r²SCAN": 1.16}, "growth_of_its_distance_from_the_valence_band_meV_per_GPa": {"HSE06": 19, "DD-r²SCAN": 20, "r²SCAN": 20}, "growth_of_its_distance_from_the_conduction_band_meV_per_GPa": {"HSE06": 9, "DD-r²SCAN": 7, "r²SCAN": 8}}], "agreement_of_the_methods": "Each of the defect's volumes and slopes has 3 methods. Of the 11 that aren't close to zero, they agree on every sign, and their range is a median 20% of the largest size. They agree on the order of the charges' volumes.", "series_in_HSE06": {"hydrostatic_pressure": {"volume_change_%": [-1.5, 0.0, 1.5], "pressure_GPa": [3.49, 0.0, -3.21], "band_gap_eV": [6.585, 6.493, 6.4], "charge_-2": {"change_in_formation_energy_meV": [139, 0, -196], "mean_distance_from_an_empty_site_of_Zr_to_its_neighbours_Å": [2.285, 2.309, 2.333]}, "charge_-4": {"change_in_formation_energy_meV": [283, 0, -328], "mean_distance_from_an_empty_site_of_Zr_to_its_neighbours_Å": [2.363, 2.388, 2.413]}, "(-2/-4)_above_the_valence_band_eV": [2.151, 2.079, 2.013]}, "biaxial_strain_on_(0 0 1)": {"strain_%": [-2.0, -1.0, 0.0, 1.0, 2.0], "stress_GPa": [-8.5, -4.03, 0.0, 3.61, 6.8], "volume_change_per_unit_strain": 1.37, "band_gap_eV": [6.677, 6.583, 6.493, 6.401, 6.307], "rise_of_the_valence_top_beyond_its_mean_slope_meV": [0, 2, 0, 2, 7], "charge_-2": {"change_in_formation_energy_meV": [24, 48, 0, -137, -355], "mean_distance_from_an_empty_site_of_Zr_to_its_neighbours_Å": [2.278, 2.294, 2.309, 2.324, 2.338]}, "charge_-4": {"change_in_formation_energy_meV": [238, 145, 0, -226, -513], "mean_distance_from_an_empty_site_of_Zr_to_its_neighbours_Å": [2.35, 2.369, 2.388, 2.406, 2.424]}, "(-2/-4)_above_the_valence_band_eV": [2.186, 2.128, 2.079, 2.034, 2.0]}, "uniaxial_stress_along_[1 0 0]_unless_another_is_named": {"strain_%": [-1.0, 0.0, 1.0], "stress_GPa": [-3.79, 0.0, 3.49], "volume_change_per_unit_strain": 0.65, "band_gap_eV": [6.536, 6.493, 6.449], "charge_-2": {"direction": ["[0 1 0]", null, "[1 0 0]"], "change_in_formation_energy_meV": [-36, 0, -126], "mean_distance_from_an_empty_site_of_Zr_to_its_neighbours_Å": [2.304, 2.309, 2.319]}, "charge_-4": {"change_in_formation_energy_meV": [71, 0, -108], "mean_distance_from_an_empty_site_of_Zr_to_its_neighbours_Å": [2.379, 2.388, 2.397]}, "(-2/-4)_above_the_valence_band_eV": [2.133, 2.079, 2.088]}}, "run_times": ["HSE06 relaxation and search for lower states of the perfect supercell, in the DFT code (180 atoms): 40 s on one H100.", "HSE06 relaxation and search for lower states, in the DFT code, 2 runs (179 atoms): 36 to 39 s each on one H100.", "HSE06 relaxations and searches for lower states under strain of the perfect supercell, in the DFT code, 4 runs (180 atoms): 57 to 122 s each on one H200.", "HSE06 relaxations and searches for lower states under strain, in the DFT code, 2 runs (179 atoms): 238 to 243 s each on one H100.", "DD-r²SCAN relaxation and search for lower states of the perfect supercell, in the DFT code (180 atoms): 60 s on one H100.", "DD-r²SCAN relaxation and search for lower states, in the DFT code, 2 runs (179 atoms): 49 to 61 s each on one H100.", "r²SCAN relaxation and search for lower states of the perfect supercell, in the DFT code (180 atoms): 416 s on 8 vCPUs (AMD EPYC).", "r²SCAN relaxation and search for lower states, in the DFT code, 2 runs (179 atoms): 245 to 363 s each on 8 vCPUs (AMD EPYC)."]}